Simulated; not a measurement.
{"formula": "Sc4Ru3Ag", "space_group": "P4/mmm", "property": "Bader charges", "method": {"name": "r²SCAN, with Bader's analysis of the density", "program": "our DFT code", "known_error": "In our tests on over 100 crystals, our DFT code's and VASP's mean charges of an element differed by 0.01 e in the median, and by about 0.3 e at most, in perchlorates, where our DFT code's match a calculation with all the electrons."}, "notes": ["Sites are numbered by element in the order of the structure's list, and are given only where an element's atoms differ by 0.05 e or more.", "A Bader charge is not an oxidation state: in a salt it's usually smaller, and in an alloy it also counts how the atoms share the space.", "Our own script averages the atoms' charges, and gives any maximum of the density on a bond between two like atoms of a non-metal or metalloid to those atoms.", "Electrons between the atoms, as in an electride, count as an atom's unless the density has a maximum there."], "values": {"mean_charges_e": {"Sc": 1.5, "Ru": -1.63, "Ag": -1.1}, "charges_of_unlike_sites_e": {"Ru1": -1.61, "Ru2": -1.58, "Ru3": -1.69}, "mean_basin_volumes_Å3": {"Sc": 10.4, "Ru": 24.0, "Ag": 22.4}}, "structure": {"cell": {"a": 4.565, "c": 6.525}, "sites": [["Sc", "4i", 0, 0.5, 0.2374], ["Ru", "1a", 0, 0, 0], ["Ru", "1b", 0, 0, 0.5], ["Ru", "1c", 0.5, 0.5, 0], ["Ag", "1d", 0.5, 0.5, 0.5]], "relaxed_in": "r²SCAN", "starting_structure": "a guess, made by putting other elements into a known structure and scaling its cell"}, "ground_state": {"method": "r²SCAN", "program": "our DFT code", "energy_above_hull_meV_per_atom": 10, "magnetic_order": "none"}, "run_times": {"this_property": ["Our DFT code, r²SCAN single point with Bader charges (8 atoms, 640 k-points): 45 s on 4 vCPUs (Intel Xeon)."]}}